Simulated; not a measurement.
{"series": "The cleavage of rock-salt ScN", "what_changes": "the plane", "about": "These values are gathered from the members' own records, and the series may have further members that aren't given here. A pair of members is compared in the methods that have both. The methods disagree on it if two put it in opposite orders, each by more than any stated margin, and it's otherwise too close to tell if one is within that margin. Signs are counted likewise. A percentage is null where the mean size is within the margin. Agreement between methods doesn't show that they're right.", "quantities": [{"quantity": "the lowest relaxed work of separation, in J/m²", "methods_and_checks": ["The work of separation is the energy to part the crystal at a cut, per unit area, and so is the sum of the two new faces' energies. The rigid one moves the two sides apart with no atom relaxed, and the traction is its slope with the opening. r²SCAN relaxed a member in VASP 6.6.1 (a patched build), and any other functional is a single point on its structures, strained to its own lattice but for HSE06 and r²SCAN+rVV10. On the cases calculated so far, the main method missed its check against published measurements, most of them taken from abstracts or at second hand: Griffith's toughness was off by 31% (0.18 MPa√m) at the median of 37 measured planes of brittle crystals, and too low in 25, and the order was right in 92% of the pairs whose measurements differ by over 30%. The plane of lowest toughness was one that is seen to cleave most readily in 36 of 47 crystals."], "members": [{"member": "(1 1 1)", "note": "HSE06 ended with another total moment than r²SCAN's, so its value may be another state's. The narrow slab's relaxation reaches its held middle, whose bonds changed by up to 1.6% and whose forces reach 0.9 eV/Å. So a thicker slab may give a lower work. The narrow slab relaxed without the dipole correction, though its faces' levels differ by 3.4 eV. With it its ions would move a little, and those levels with them. The cut's two faces differ, and charge or a field can pass between them through so thin a slab. The work may then depend on its thickness. The rigid cut has no gap, as is usual for a polar cut, whose work may be much lower with a stepped cut in a larger cell than was searched. HSE06 gave no result in the wider cell. One of its runs didn't converge, or ran out of time, from either of two starts.", "r2SCAN": 5.71, "PBEsol": 5.68, "r2SCAN+rVV10": 6.25}, {"member": "(1 0 0)", "r2SCAN": 2.7, "PBEsol": 2.66, "r2SCAN+rVV10": 3.16, "HSE06": 2.61}, {"member": "(1 1 0)", "r2SCAN": 4.22, "PBEsol": 4.18, "r2SCAN+rVV10": 4.74, "HSE06": 4.12}, {"member": "(2 1 0)", "r2SCAN": 3.8, "PBEsol": 3.76, "r2SCAN+rVV10": 4.33, "HSE06": 3.69}, {"member": "(2 1 1)", "note": "The narrow slab's relaxation reaches its held middle, whose bonds changed by up to 2.0% and whose forces reach 0.5 eV/Å. So a thicker slab may give a lower work.", "r2SCAN": 5.61, "PBEsol": 5.59, "r2SCAN+rVV10": 6.14, "HSE06": 5.55}], "agreement": {"margin": 0.03, "all methods": {"on_each_member's_sign": {"agree": 5, "disagree": 0}, "on_each_pair's_order": {"agree": 10, "disagree": 0}}, "PBEsol against r2SCAN": {"on_each_member's_sign": {"agree": 5, "disagree": 0}, "on_each_pair's_order": {"agree": 10, "disagree": 0}, "mean_difference": -0.034, "mean_absolute_difference_as_percent_of_the_mean_size": 0.8, "mean_absolute_difference_in_changes_between_members_as_percent_of_their_mean_size": 0.6}, "r2SCAN+rVV10 against r2SCAN": {"on_each_member's_sign": {"agree": 5, "disagree": 0}, "on_each_pair's_order": {"agree": 10, "disagree": 0}, "mean_difference": 0.516, "mean_absolute_difference_as_percent_of_the_mean_size": 11.7, "mean_absolute_difference_in_changes_between_members_as_percent_of_their_mean_size": 2.2}, "HSE06 against r2SCAN": {"on_each_member's_sign": {"agree": 4, "disagree": 0}, "on_each_pair's_order": {"agree": 6, "disagree": 0}, "mean_difference": -0.09, "mean_absolute_difference_as_percent_of_the_mean_size": 2.2, "mean_absolute_difference_in_changes_between_members_as_percent_of_their_mean_size": 1.7}}}, {"quantity": "the rigid work of separation, in J/m²", "methods_and_checks": ["The work of separation is the energy to part the crystal at a cut, per unit area, and so is the sum of the two new faces' energies. The rigid one moves the two sides apart with no atom relaxed, and the traction is its slope with the opening. r²SCAN relaxed a member in VASP 6.6.1 (a patched build), and any other functional is a single point on its structures, strained to its own lattice but for HSE06 and r²SCAN+rVV10. On the cases calculated so far, the main method missed its check against published measurements, most of them taken from abstracts or at second hand: Griffith's toughness was off by 31% (0.18 MPa√m) at the median of 37 measured planes of brittle crystals, and too low in 25, and the order was right in 92% of the pairs whose measurements differ by over 30%. The plane of lowest toughness was one that is seen to cleave most readily in 36 of 47 crystals."], "members": [{"member": "(1 1 1)", "note": "HSE06 ended with another total moment than r²SCAN's, so its value may be another state's. The narrow slab's relaxation reaches its held middle, whose bonds changed by up to 1.6% and whose forces reach 0.9 eV/Å. So a thicker slab may give a lower work. The narrow slab relaxed without the dipole correction, though its faces' levels differ by 3.4 eV. With it its ions would move a little, and those levels with them. The cut's two faces differ, and charge or a field can pass between them through so thin a slab. The work may then depend on its thickness. The rigid cut has no gap, as is usual for a polar cut, whose work may be much lower with a stepped cut in a larger cell than was searched. HSE06 gave no result in the wider cell. One of its runs didn't converge, or ran out of time, from either of two starts.", "r2SCAN": 12.24, "PBEsol": 12.22, "r2SCAN+rVV10": 12.68}, {"member": "(1 0 0)", "r2SCAN": 2.76, "PBEsol": 2.72, "r2SCAN+rVV10": 3.24}, {"member": "(1 1 0)", "r2SCAN": 6.68, "PBEsol": 6.46, "r2SCAN+rVV10": 7.15}, {"member": "(2 1 0)", "r2SCAN": 5.19, "PBEsol": 5.06, "r2SCAN+rVV10": 5.68}, {"member": "(2 1 1)", "note": "The narrow slab's relaxation reaches its held middle, whose bonds changed by up to 2.0% and whose forces reach 0.5 eV/Å. So a thicker slab may give a lower work.", "r2SCAN": 9.3, "PBEsol": 9.17, "r2SCAN+rVV10": 9.77}], "agreement": {"margin": 0.03, "all methods": {"on_each_member's_sign": {"agree": 5, "disagree": 0}, "on_each_pair's_order": {"agree": 10, "disagree": 0}}, "PBEsol against r2SCAN": {"on_each_member's_sign": {"agree": 5, "disagree": 0}, "on_each_pair's_order": {"agree": 10, "disagree": 0}, "mean_difference": -0.108, "mean_absolute_difference_as_percent_of_the_mean_size": 1.5, "mean_absolute_difference_in_changes_between_members_as_percent_of_their_mean_size": 2.1}, "r2SCAN+rVV10 against r2SCAN": {"on_each_member's_sign": {"agree": 5, "disagree": 0}, "on_each_pair's_order": {"agree": 10, "disagree": 0}, "mean_difference": 0.47, "mean_absolute_difference_as_percent_of_the_mean_size": 6.5, "mean_absolute_difference_in_changes_between_members_as_percent_of_their_mean_size": 0.5}}}, {"quantity": "the peak of the rigid traction, in GPa", "methods_and_checks": ["The work of separation is the energy to part the crystal at a cut, per unit area, and so is the sum of the two new faces' energies. The rigid one moves the two sides apart with no atom relaxed, and the traction is its slope with the opening. r²SCAN relaxed a member in VASP 6.6.1 (a patched build), and any other functional is a single point on its structures, strained to its own lattice but for HSE06 and r²SCAN+rVV10. On the cases calculated so far, the main method missed its check against published measurements, most of them taken from abstracts or at second hand: Griffith's toughness was off by 31% (0.18 MPa√m) at the median of 37 measured planes of brittle crystals, and too low in 25, and the order was right in 92% of the pairs whose measurements differ by over 30%. The plane of lowest toughness was one that is seen to cleave most readily in 36 of 47 crystals."], "members": [{"member": "(1 1 1)", "note": "HSE06 ended with another total moment than r²SCAN's, so its value may be another state's. The narrow slab's relaxation reaches its held middle, whose bonds changed by up to 1.6% and whose forces reach 0.9 eV/Å. So a thicker slab may give a lower work. The narrow slab relaxed without the dipole correction, though its faces' levels differ by 3.4 eV. With it its ions would move a little, and those levels with them. The cut's two faces differ, and charge or a field can pass between them through so thin a slab. The work may then depend on its thickness. The rigid cut has no gap, as is usual for a polar cut, whose work may be much lower with a stepped cut in a larger cell than was searched. HSE06 gave no result in the wider cell. One of its runs didn't converge, or ran out of time, from either of two starts.", "r2SCAN": 80.4, "PBEsol": 76.7, "r2SCAN+rVV10": 81.5}, {"member": "(1 0 0)", "r2SCAN": 22.0, "PBEsol": 22.1, "r2SCAN+rVV10": 23.4}, {"member": "(1 1 0)", "r2SCAN": 42.0, "PBEsol": 41.3, "r2SCAN+rVV10": 43.4}, {"member": "(2 1 0)", "r2SCAN": 33.3, "PBEsol": 33.0, "r2SCAN+rVV10": 34.7}, {"member": "(2 1 1)", "note": "The narrow slab's relaxation reaches its held middle, whose bonds changed by up to 2.0% and whose forces reach 0.5 eV/Å. So a thicker slab may give a lower work.", "r2SCAN": 53.9, "PBEsol": 52.1, "r2SCAN+rVV10": 55.2}], "agreement": {"margin": 0.3, "all methods": {"on_each_member's_sign": {"agree": 5, "disagree": 0}, "on_each_pair's_order": {"agree": 10, "disagree": 0}}, "PBEsol against r2SCAN": {"on_each_member's_sign": {"agree": 5, "disagree": 0}, "on_each_pair's_order": {"agree": 10, "disagree": 0}, "mean_difference": -1.28, "mean_absolute_difference_as_percent_of_the_mean_size": 2.8, "mean_absolute_difference_in_changes_between_members_as_percent_of_their_mean_size": 6.6}, "r2SCAN+rVV10 against r2SCAN": {"on_each_member's_sign": {"agree": 5, "disagree": 0}, "on_each_pair's_order": {"agree": 10, "disagree": 0}, "mean_difference": 1.32, "mean_absolute_difference_as_percent_of_the_mean_size": 2.8, "mean_absolute_difference_in_changes_between_members_as_percent_of_their_mean_size": 0.5}}}, {"quantity": "Griffith's toughness at its least, in MPa√m", "methods_and_checks": ["The work of separation is the energy to part the crystal at a cut, per unit area, and so is the sum of the two new faces' energies. The rigid one moves the two sides apart with no atom relaxed, and the traction is its slope with the opening. r²SCAN relaxed a member in VASP 6.6.1 (a patched build), and any other functional is a single point on its structures, strained to its own lattice but for HSE06 and r²SCAN+rVV10. On the cases calculated so far, the main method missed its check against published measurements, most of them taken from abstracts or at second hand: Griffith's toughness was off by 31% (0.18 MPa√m) at the median of 37 measured planes of brittle crystals, and too low in 25, and the order was right in 92% of the pairs whose measurements differ by over 30%. The plane of lowest toughness was one that is seen to cleave most readily in 36 of 47 crystals."], "members": [{"member": "(1 1 1)", "note": "HSE06 ended with another total moment than r²SCAN's, so its value may be another state's. The narrow slab's relaxation reaches its held middle, whose bonds changed by up to 1.6% and whose forces reach 0.9 eV/Å. So a thicker slab may give a lower work. The narrow slab relaxed without the dipole correction, though its faces' levels differ by 3.4 eV. With it its ions would move a little, and those levels with them. The cut's two faces differ, and charge or a field can pass between them through so thin a slab. The work may then depend on its thickness. The rigid cut has no gap, as is usual for a polar cut, whose work may be much lower with a stepped cut in a larger cell than was searched. HSE06 gave no result in the wider cell. One of its runs didn't converge, or ran out of time, from either of two starts.", "r2SCAN": 1.55}, {"member": "(1 0 0)", "r2SCAN": 1.05}, {"member": "(1 1 0)", "r2SCAN": 1.31}, {"member": "(2 1 0)", "r2SCAN": 1.24}, {"member": "(2 1 1)", "note": "The narrow slab's relaxation reaches its held middle, whose bonds changed by up to 2.0% and whose forces reach 0.5 eV/Å. So a thicker slab may give a lower work.", "r2SCAN": 1.52}]}]}